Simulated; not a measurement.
{"formula": "CaPdGa3", "space_group": "Cmcm", "property": "orbital make-up of the electronic states", "method": {"name": "r²SCAN, with Löwdin's projections of the states", "program": "our DFT code", "known_error": "In our tests on 61 crystals, our DFT code and VASP agreed within 0.05 eV on a centre and 1 point on a share nine times in ten, but another choice of orbitals often changes a share by 10 to 60% of itself, and typically moves a centre by 0.1 eV, or by 0.3 for an early metal's d and 0.7 for a metal's p."}, "notes": ["Our DFT code projects the states on free atoms' orbitals, made orthogonal by Löwdin's method, and our own script averages over energy, so counts and shares are approximate.", "A shell's centre is the mean energy of the middle 80% of its filled states, over all its element's atoms, and its marks are the means around their 10% and 90% points. Its count includes its share of the bonds, so a formally empty shell has one too.", "Energies are from the Fermi level, and states are counted down to −12 eV, or −17 for Ga 4s and Ga 4p. A shell may have gaps between its marks, so its centre is a mean and needn't be a level. Weight in a distant band can pull a mark far out, and the centre too.", "Densities of states are of both spins, and are converged to about 5%, except beside narrow peaks and in dips. Those at the Fermi level are averaged over about 0.1 eV, so beside a steep edge they take in its tail.", "The rest of the states lies in shells that aren't named, such as most elements' outer s, or in no orbital, as between the atoms. Most metals' empty p shells aren't projected on, so their neighbours' counts and shares take in part of that weight.", "The empty d shell of Ca is projected on for the shares, and not for the counts.", "The d shell of Ca is wide enough to take in part of the neighbours' states, so its weight at the Fermi level can be too high."], "caution": "The crystal's structure or ground state is in some doubt; see the notes after the results.", "values": {"filled_shells": {"Pd 4d": {"electrons_per_atom": 9.3, "centre_eV": -3.55, "lower_mark_eV": -4.9, "upper_mark_eV": -2.2}, "Ga 4s": {"electrons_per_atom": 1.1, "centre_eV": -6.39, "lower_mark_eV": -10.0, "upper_mark_eV": -1.9}, "Ga 4p": {"electrons_per_atom": 2.3, "centre_eV": -3.2, "lower_mark_eV": -7.8, "upper_mark_eV": -0.6}}, "states_at_the_fermi_level_per_eV_per_atom": 0.24, "mean_states_per_eV_per_atom_in_ranges_from_the_fermi_level": {"−1.5 to 0 eV": 0.41, "−0.3 to 0 eV": 0.27, "0 to 0.3 eV": 0.23, "0 to 1.5 eV": 0.28}, "shares_at_the_fermi_level_percent": {"Ga 4p": 55, "Ca 3d": 19, "Pd 4d": 12, "Ga 4s": 8, "the rest": 6}, "states_at_the_fermi_level_per_eV_per_atom_of_its_element": {"Ca 3d": 0.23, "Pd 4d": 0.15, "Ga 4s": 0.032, "Ga 4p": 0.22}}, "structure": {"cell": {"a": 6.379, "b": 10.257, "c": 5.804}, "sites": [["Ca", "4c", 0, 0.2321, 0.25], ["Pd", "4c", 0, 0.9056, 0.25], ["Ga", "4c", 0, 0.6665, 0.25], ["Ga", "8e", 0.2865, 0, 0]], "relaxed_in": "r²SCAN", "starting_structure": "a guess, made by putting other elements into another crystal's structure, and relaxing or resizing it with learned potentials"}, "ground_state": {"method": "r²SCAN", "program": "our DFT code", "energy_above_hull_meV_per_atom": 0, "magnetic_order": "none"}, "notes_on_the_results": {"notes": ["Within 1.5 eV of the Fermi level the density of states, per eV and atom and averaged over about 0.1 eV, is highest (0.50) at −0.85 eV. Within 1.5 eV of the Fermi level it is lowest (0.23) at +0.20 eV.", "The remaining notes are on the crystal's structure and ground state.", "Learned potentials relaxed some other structures of this formula and put them higher, and DFT didn't calculate them, so one may still be lower."]}, "run_times": {"this_property": ["Our DFT code, r²SCAN single point with density of states, 2 runs (10 atoms, 294 k-points, 12×12×12 k-mesh for the density of states): 27 to 30 s each on 16 vCPUs (AMD EPYC).", "Of these, the runs added for the analysis of the shells (methods run: r²SCAN) used 7.2 vCPU-minutes.", "Of these, the runs added for the analysis of the Fermi level (methods run: r²SCAN) used 8.0 vCPU-minutes.", "A calculation may also rest on runs that weren't added for it."]}}